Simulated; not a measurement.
{"film": "amorphous InGaZnO₄ of low density (5.53 g/cm³)", "defect": "one added O", "series": "Added O atoms in amorphous InGaZnO₄ of low density (5.53 g/cm³), from site to site", "method": "Plane-wave PAW DFT in our DFT code, at the one k-point (¼, ¼, ¼) and at the film's own fixed lattice. r²SCAN found the structures, with the middle of a smooth cutoff at 330 eV in the searches and then at 540 eV. HSE06, DD-PBE0 and HISS are single points at those structures, at 510 eV. DD-PBE0 has 1/ε∞ = 0.292 of exact exchange, by the film's calculated ε∞, and HISS is a double range-separated hybrid. An even number of electrons was relaxed without spin, and then tested for a lower magnetic state in r²SCAN, but in the hybrids only at a peroxide's saddles with a narrow gap. \"HSE06, relaxed\" is no single point, but has each structure converged again in HSE06. At each charge DFT relaxed starting structures about the site. Where a first round of those gave a form of the wanted sort, with an even number of electrons, a learned potential proposed more. The lowest form of that sort was taken, which needn't be the lowest in the cell. Where hops were searched, it then settled, step by step, into any lower minimum that it reaches with its charge kept, either over less than 0.2 eV or, if that minimum is no hop away, by a way no higher than its lowest hop. The film wasn't annealed about it. At −2 the added O is an oxide ion like the rest, and is taken to be the one that is left over when all O are matched to the perfect film's sites by the least movement. At 0 two O are bonded, as a peroxide. The first starts lay within about 3.5 Å of the chosen O, and were followed wherever they relaxed to. The charge −1, which has one hole within 4.2 Å of the added O, was searched from their forms. A single hole counts as trapped if two atoms have at least 0.45 of its spin in r²SCAN, by Hirshfeld's moments. r²SCAN tends to spread a hole, and to distort the film too little about it. It may find none where a hybrid would, and the hybrids' single points may bind one too weakly. That, or a missed form, would make the correlation energy U too low. So a hole was also relaxed in HSE06 directly, with the metals pushed back from one O near the defect, and the spin set there. It began from r²SCAN's lowest minimum, or from the form with no hole, and r²SCAN's starts may include its result. In \"HSE06, relaxed\", levels and comparisons between sites take the lower of the two forms, unless that hole went over 4.2 Å away. Where it's over 0.1 eV the lower, those comparisons leave out the other methods' values that involve this charge, as a film's means always do. They leave out those values in every method where HSE06's hole didn't stay at the defect, and r²SCAN's lies over 0.2 eV above one that spread or went elsewhere. A hop moves the defect by over 1.5 Å, or changes which anions are bonded to each other. It keeps its charge all the way, and in r²SCAN has a barrier back of at least 0.15 eV. Ways on which the charge leaves for a band weren't aimed at, and don't count. An oxide ion often moves by pushing on the next, so any O within 3 Å of it may make that move. But where the spare's own place moves no more than 1.5 Å, it's called a rearrangement, and isn't ranked among the ion's hops. A peroxide's paths were searched without spin, so a lower one on which its two holes part would be missed. A hop's barrier is r²SCAN's highest saddle over the start, with no zero-point energy or correction for images. Where it has several, those within 0.1 eV of that one were tested too, and some lower ones, as where its prefactor is large. So was every saddle at which a peroxide's bond is over 1.6 Å long, or shared with a third O, as the hybrids raise those. Its rate adds the waiting time over any of them that lengthens the wait by a quarter or more in some method. An untested one may still be the slowest. A rate is along that one way, and counts no time in any minimum but the start. A hop's end may fall further. A single hop may be undone, so these aren't the activation energies of diffusion. Climbing-image nudged elastic bands (NEBs) ran towards the likeliest neighbouring minima. A saddle was sought at each hump, and any that converged was relaxed down both sides, until saddles, or NEBs with no hump, joined the two ends, or a few rounds had run. The lowest hops found are given, with each sort of end in turn. Rates are from harmonic transition-state theory with quantum modes and no thermal expansion, times Skodje and Truhlar's tunnelling factor for a parabolic barrier. A prefactor is one saddle's rate divided by exp(−barrier/kT), so it includes the zero-point energy, which the barrier leaves out. Every method's rate has r²SCAN's prefactor, in which any other mode within 15 cm⁻¹ of zero counts as 15. The modes are the whole cell's, at the lower cutoff. Structures and charges are r²SCAN's. A way that was still unjoined after a few rounds of NEBs was dropped, unless those put it under every joined hop, in which case more were run. In, Ga and Zn count as bonded to O, F or N within 2.65, 2.35 and 2.5 Å, and to Cl within 0.35 more. Two anions are bonded within 2.1 Å, or 2.3 with Cl. A metal's count of O leaves out an added O₂. Its bond to O is broken or made if it passes that length by 0.15 Å on both sides.", "film's_making": "The film is modelled by 8 cubic, periodic and stoichiometric cells of 168 atoms, with no surface and no hydrogen of their own. A learned potential cooled each from a melt, at 10 K/ps from 1,900 to 700 K, in a swollen box that it then released, which left it less dense, with wider voids. r²SCAN relaxed the cells to zero pressure, though a cube keeps a shear stress of about 1 GPa, and aged them: it put a vacancy (neutral, and +2) or a proton at each O, or a hydride beside each metal atom, relaxed, undid that and relaxed again, and kept any form that was over 0.04 eV lower with no O–O or metal–metal bond. A wider search can still find lower ones. A sputtered or ALD film isn't made so, and its structure may differ.", "known_errors": "At 14 sites of seven such defects in two compositions, r²SCAN's search was repeated with about twice the starts and paths. Two, of F and Cl in an O's place, found lower starts and hadn't ended. Of the others' 14 lowest barriers, eight stayed within 0.05 eV, and six fell, by 3 to 23%, so a lower hop is often missed. Converged again in cells four times as large, in r²SCAN at the lower cutoff, 13 barriers moved by 0.06 eV (root mean square; 4% of their mean), and one of them by about 20%. Another, which moves 26 atoms, didn't converge there. At the same structures, 94 r²SCAN barriers, none of them O₂'s, differed in VASP by 0.05 eV (root mean square; 4% of their mean), and the oxide ion's by 9%. Against the RPA at the same structures, 131 barriers of F, Cl, N₂ and the oxide ion differed by 8% in r²SCAN, 4% in HSE06, 5% in DD-PBE0 and 14% in HISS (root mean squares, over their mean of 1.3 eV). But 31 of a peroxide were on average 5% under the RPA's in r²SCAN, and 28% over it in HSE06, 33% in DD-PBE0 and 55% in HISS. These defects' prefactors weren't tested, and nor was the harmonic approximation.", "lab_check": "We know of no measured barrier or rate that is surely this defect's, so these values are unchecked.", "cell": {"atoms": "In24 Ga24 Zn24 O96", "side_Å": 13.11, "film's_density_g/cm³": 5.53}, "site": "cell 1, site 145, an O that was chosen at random, apart from its cell's others", "charges": [{"charge": "−2", "start": {"it_is": "an oxide ion", "its_anions": [{"atom": "O", "its_metals_(and_how_many_O_each_has)": "Ga at 1.88 Å (5 O), Zn at 1.91 Å (5 O), In at 2.10 Å (5 O)", "Bader_charge_e": -1.3}]}, "other_charges'_lowest_forms,_with_electrons_at_the_conduction_edge": {"0": {"away_Å": 2.6, "over_this_start,_with_that_move_but_no_barrier_eV": {"r²SCAN": 2.63, "HSE06": 3.01, "DD-PBE0": 3.97, "HISS": 3.9, "HSE06, relaxed": 3.06}}, "−1": {"away_Å": 0.3, "over_this_start,_with_that_move_but_no_barrier_eV": {"HSE06, relaxed": 1.9}}}, "search": "43 relaxations at neighbouring places, 36 NEBs and 27 saddles, some of which may be the same", "hops": [{"hop": "the spare oxide ion moves on", "the_spare's_place_moves,_whichever_O_takes_it,_by_Å": 4.91, "saddles_on_the_way": 3, "film's_change": {"furthest_move": "O by 2.00 Å", "move_over_0.5_Å": "13 O, 3 Ga, 2 Zn and 2 In", "bonds_broken": "4 In–O, 4 Ga–O and 4 Zn–O", "bonds_made": "5 In–O, 4 Ga–O and 3 Zn–O"}, "saddle": {"its_unstable_mode_moves_most": "O", "moving_O's_metals": "Ga at 1.76 Å (4 O), Zn at 1.85 Å (4 O)", "atoms_within_3.5_Å_of_the_moving_O_xyz": "O 0.00 0.00 0.00; Ga 0.50 0.76 -1.51; Zn 1.12 -0.25 1.45; O -0.93 1.91 -2.04; O -2.32 1.44 1.15; O 2.65 -0.68 -1.28; O 1.67 -2.12 1.37; O 2.00 1.93 -1.38; In 1.80 -2.46 -0.68; O 0.18 0.12 3.22; In -1.54 2.84 -0.26; O 0.77 -0.05 -3.16; O 2.90 0.73 1.32; Zn -1.42 1.28 2.87", "imaginary_wavenumber_cm⁻¹": 98}, "end": {"it_is": "an oxide ion", "its_anions": [{"atom": "O", "its_metals_(and_how_many_O_each_has)": "Ga at 1.84 Å (5 O), Ga at 1.84 Å (5 O), Zn at 1.93 Å (4 O)", "Bader_charge_e": -1.3}]}, "end_over_the_start_eV": {"r²SCAN": 0.98, "HSE06": 1.01, "DD-PBE0": 1.01, "HISS": 0.98, "HSE06, relaxed": 1.0}, "barrier_eV": {"r²SCAN": 1.18, "HSE06": 1.21, "DD-PBE0": 1.21, "HISS": 1.2, "HSE06, relaxed": 1.21}, "barrier's_range_across_methods": {"eV": 0.03, "percent_of_their_mean": 3}, "zero-point_change_eV": 0.0, "rates": {"100 °C": {"prefactor_THz": 6.1, "log10_of_the_rate_per_second": {"r²SCAN": -3.1, "HSE06": -3.5, "DD-PBE0": -3.5, "HISS": -3.4, "HSE06, relaxed": -3.5}, "range_in_decades": 0.5}, "250 °C": {"prefactor_THz": 7.0, "log10_of_the_rate_per_second": {"r²SCAN": 1.5, "HSE06": 1.2, "DD-PBE0": 1.2, "HISS": 1.3, "HSE06, relaxed": 1.2}, "range_in_decades": 0.3}, "400 °C": {"prefactor_THz": 7.5, "log10_of_the_rate_per_second": {"r²SCAN": 4.1, "HSE06": 3.8, "DD-PBE0": 3.8, "HISS": 3.9, "HSE06, relaxed": 3.8}, "range_in_decades": 0.3}}, "notes": ["Much of the cell rearranges on the way, so its barrier and prefactor may depend strongly on the cell's size."]}, {"hop": "the spare oxide ion moves on", "the_spare's_place_moves,_whichever_O_takes_it,_by_Å": 4.87, "saddles_on_the_way": 2, "film's_change": {"furthest_move": "O by 2.20 Å", "move_over_0.5_Å": "13 O, 3 Ga, 3 Zn and 2 In", "bonds_broken": "3 In–O, 5 Ga–O and 5 Zn–O", "bonds_made": "3 In–O, 6 Ga–O and 4 Zn–O"}, "saddle": {"its_unstable_mode_moves_most": "In", "moving_O's_metals": "Ga at 2.09 Å (5 O), In at 2.27 Å (6 O), In at 2.39 Å (5 O), In at 2.44 Å (6 O)", "atoms_within_3.5_Å_of_the_moving_O_xyz": "O 0.00 0.00 0.00; Ga -1.46 -0.14 -1.49; In 0.40 2.08 -0.83; In -0.87 -2.00 0.99; In 0.35 0.94 2.23; In 2.33 -1.18 0.49; O -2.28 -1.40 -0.37; O 1.42 2.24 0.97; O -1.06 -0.66 2.65; O -1.07 1.62 -2.24; O 1.61 1.01 -2.32; O -0.57 -1.17 -2.79; O 1.05 -2.66 1.20; O 1.97 -0.45 2.59; Zn 1.39 -0.89 -2.92; O 2.42 -1.97 -1.55", "imaginary_wavenumber_cm⁻¹": 93}, "end": {"it_is": "an oxide ion", "its_anions": [{"atom": "O", "its_metals_(and_how_many_O_each_has)": "Ga at 1.88 Å (5 O), Zn at 1.88 Å (4 O), Zn at 1.92 Å (4 O)", "Bader_charge_e": -1.27}]}, "end_over_the_start_eV": {"r²SCAN": 1.51, "HSE06": 1.5, "DD-PBE0": 1.5, "HISS": 1.53, "HSE06, relaxed": 1.47}, "barrier_eV": {"r²SCAN": 1.83, "HSE06": 1.98, "DD-PBE0": 2.05, "HISS": 2.22, "HSE06, relaxed": 1.96}, "barrier's_range_across_methods": {"eV": 0.4, "percent_of_their_mean": 20}, "zero-point_change_eV": -0.04, "rates": {"100 °C": {"prefactor_THz": 29.0, "log10_of_the_rate_per_second": {"r²SCAN": -11.2, "HSE06": -13.2, "DD-PBE0": -14.2, "HISS": -16.5, "HSE06, relaxed": -13.1}, "range_in_decades": 5.3}, "250 °C": {"prefactor_THz": 25.0, "log10_of_the_rate_per_second": {"r²SCAN": -4.2, "HSE06": -5.6, "DD-PBE0": -6.4, "HISS": -8.0, "HSE06, relaxed": -5.5}, "range_in_decades": 3.8}, "400 °C": {"prefactor_THz": 24.0, "log10_of_the_rate_per_second": {"r²SCAN": -0.3, "HSE06": -1.4, "DD-PBE0": -2.0, "HISS": -3.3, "HSE06, relaxed": -1.3}, "range_in_decades": 3.0}}, "notes": ["Much of the cell rearranges on the way, so its barrier and prefactor may depend strongly on the cell's size."]}], "barriers_of_the_other_hops_that_were_found,_in_r²SCAN_at_the_lower_cutoff_eV": [1.97, 2.26, 2.62]}, {"charge": "0", "start": {"it_is": "a peroxide ion", "bonds": ["O–O at 1.505 Å"], "its_anions": [{"atom": "O", "its_metals_(and_how_many_O_each_has)": "Zn at 2.09 Å (5 O), In at 2.12 Å (5 O)", "Bader_charge_e": -0.68}, {"atom": "O", "its_metals_(and_how_many_O_each_has)": "Zn at 2.14 Å (5 O), In at 2.15 Å (6 O)", "Bader_charge_e": -0.69}]}, "other_charges'_lowest_forms,_with_electrons_at_the_conduction_edge": {"−1": {"away_Å": 2.4, "over_this_start,_with_that_move_but_no_barrier_eV": {"HSE06, relaxed": -1.16}}, "−2": {"away_Å": 2.6, "over_this_start,_with_that_move_but_no_barrier_eV": {"r²SCAN": -2.63, "HSE06": -3.01, "DD-PBE0": -3.97, "HISS": -3.9, "HSE06, relaxed": -3.06}}}, "search": "36 relaxations at neighbouring places, 12 NEBs and 15 saddles, some of which may be the same", "hops": [{"hop": "the O–O bond passes to another pair of O", "saddles_on_the_way": 1, "film's_change": {"furthest_move": "O by 2.14 Å", "move_over_0.5_Å": "3 O", "bonds_broken": "1 In–O and 1 Zn–O", "bonds_made": "1 In–O and 1 Ga–O"}, "saddle": {"its_unstable_mode_moves_most": "O", "bonds": ["O–O at 1.926 Å", "O–O at 2.026 Å"], "its_anions": [{"atom": "O", "its_metals_(and_how_many_O_each_has)": "Zn at 1.95 Å (4 O), In at 2.09 Å (5 O), In at 2.63 Å (6 O)", "Bader_charge_e": -0.98}, {"atom": "O", "its_metals_(and_how_many_O_each_has)": "Ga at 1.85 Å (5 O), Zn at 2.00 Å (5 O), Zn at 2.10 Å (5 O)", "Bader_charge_e": -1.09}, {"atom": "O", "its_metals_(and_how_many_O_each_has)": "In at 2.08 Å (6 O), Ga at 2.13 Å (5 O)", "Bader_charge_e": -0.68}], "moving_O's_metals": "In at 2.08 Å (6 O), Ga at 2.13 Å (5 O)", "atoms_within_3.5_Å_of_the_moving_O_xyz": "O 0.00 0.00 0.00; O -0.92 -0.07 1.69; O 0.54 0.63 -1.85; In -0.16 2.04 0.34; Ga 1.80 -0.46 -1.04; O 2.74 -1.65 0.03; In -2.93 0.43 1.46; O -2.28 2.39 0.42; O 1.78 2.82 0.50; Zn -0.02 -0.06 3.42; Zn -0.65 1.94 -2.79", "imaginary_wavenumber_cm⁻¹": 305}, "end": {"it_is": "a peroxide ion", "bonds": ["O–O at 1.525 Å"], "its_anions": [{"atom": "O", "its_metals_(and_how_many_O_each_has)": "Ga at 1.88 Å (5 O), In at 2.22 Å (6 O)", "Bader_charge_e": -0.7}, {"atom": "O", "its_metals_(and_how_many_O_each_has)": "Zn at 2.00 Å (5 O), Zn at 2.09 Å (5 O), Ga at 2.10 Å (5 O)", "Bader_charge_e": -0.74}]}, "end_over_the_start_eV": {"r²SCAN": 0.26, "HSE06": 0.34, "DD-PBE0": 0.34, "HISS": 0.39, "HSE06, relaxed": 0.33}, "barrier_eV": {"r²SCAN": 1.18, "HSE06": 1.67, "DD-PBE0": 1.8, "HISS": 2.11, "HSE06, relaxed": 1.61}, "barrier's_range_across_methods": {"eV": 0.93, "percent_of_their_mean": 55}, "zero-point_change_eV": -0.05, "rates": {"100 °C": {"prefactor_THz": 11.0, "log10_of_the_rate_per_second": {"r²SCAN": -2.9, "HSE06": -9.6, "DD-PBE0": -11.3, "HISS": -15.4, "HSE06, relaxed": -8.7}, "range_in_decades": 12.5}, "250 °C": {"prefactor_THz": 8.1, "log10_of_the_rate_per_second": {"r²SCAN": 1.5, "HSE06": -3.2, "DD-PBE0": -4.4, "HISS": -7.4, "HSE06, relaxed": -2.6}, "range_in_decades": 8.9}, "400 °C": {"prefactor_THz": 7.3, "log10_of_the_rate_per_second": {"r²SCAN": 4.0, "HSE06": 0.3, "DD-PBE0": -0.6, "HISS": -2.9, "HSE06, relaxed": 0.8}, "range_in_decades": 6.9}}}], "barriers_of_the_other_hops_that_were_found,_in_r²SCAN_at_the_lower_cutoff_eV": [1.74, 1.75, 1.79], "notes": ["r²SCAN's search found a way at about 0.92 eV on which its charge or spin doesn't stay in place, and which isn't counted.", "In r²SCAN, HSE06, DD-PBE0, HISS and relaxed HSE06, another charge's lowest form lies under the top of every hop that was found, so it may sooner change its charge in a film that has free electrons. Doing so in place may take more."]}], "note_on_the_runs": "A run of rough relaxations has up to four, with the time of all and the steps of the longest.", "run_times": ["rough r²SCAN relaxations of a search, in our DFT code, 21 runs (169 atoms): 323 to 2,632 s each on 4 vCPUs (AMD EPYC, Intel Xeon).", "rough r²SCAN bands, with their saddles and descents, in our DFT code, 48 runs (169 atoms): 287 to 5,341 s each on 4 vCPUs (AMD EPYC, Intel Xeon).", "r²SCAN saddle search and single point, in our DFT code, 3 runs (169 atoms): 322 to 469 s each on 8 vCPUs (AMD EPYC, Intel Xeon).", "single points in HSE06, DD-PBE0, HISS, with the search for lower states, in our DFT code, 6 runs (169 atoms): 42 to 78 s each on one H100.", "HSE06 saddle search and single point, in our DFT code, 3 runs (169 atoms): 31 to 40 s each on one H100.", "r²SCAN relaxation and single point, in our DFT code, 3 runs (169 atoms): 319 to 454 s each on 8 vCPUs (Intel Xeon).", "HSE06 relaxation and single point, in our DFT code, 3 runs (169 atoms): 23 to 29 s each on one H100.", "the whole cell's rough r²SCAN force constants, by finite differences, in our DFT code, 3 runs (169 atoms): 195 to 212 s each on one H100.", "the whole cell's rough r²SCAN force constants, by finite differences, in our DFT code, 2 runs (169 atoms): 11,317 to 14,347 s each on 4 vCPUs (AMD EPYC)."]}